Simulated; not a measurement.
{"formula": "Ca3In2P4", "space_group": "C2/c", "property": "orbital make-up of the electronic states", "method": {"name": "r²SCAN, with Löwdin's projections of the states", "program": "our DFT code", "known_error": "In our tests on 61 crystals, our DFT code and VASP agreed within 0.05 eV on a centre and 1 point on a share nine times in ten, but another choice of orbitals often changes a share by 10 to 60% of itself, and typically moves a centre by 0.1 eV, or by 0.3 for an early metal's d and 0.7 for a metal's p."}, "notes": ["Our DFT code projects the states on free atoms' orbitals, made orthogonal by Löwdin's method, and our own script averages over energy, so counts and shares are approximate.", "A shell's centre is the mean energy of the middle 80% of its filled states, over all its element's atoms, and its marks are the means around their 10% and 90% points. Its count includes its share of the bonds, so a formally empty shell has one too.", "Energies are from the valence-band top, and states are counted down to −17 eV. A shell may have gaps between its marks, so its centre is a mean and needn't be a level. Weight in a distant band can pull a mark far out, and the centre too.", "The shares of the highest filled and the lowest empty state are means over any states that are degenerate with them. Those within 0.3 eV can differ, since a flatter band nearby can outweigh that state.", "The rest of the states lies in shells that aren't named, such as most elements' outer s, or in no orbital, as between the atoms. Most metals' empty p shells aren't projected on, so their neighbours' counts and shares take in part of that weight.", "The empty d shell of Ca is projected on for the shares, and not for the counts.", "The d shell of Ca is wide enough to take in part of the neighbours' states, so its weight in the filled states can be too high.", "These states are calculated without spin–orbit coupling, which would split In 5p.", "The remaining notes are on the crystal's structure and ground state.", "The gap in r²SCAN is typically 20 to 30% too narrow, by our tests."], "caution": "The crystal's structure or ground state is in some doubt; see the notes after the results.", "structure": {"cell": {"a": 12.874, "b": 10.026, "c": 7.003, "beta": 90.99}, "sites": [["Ca", "4e", 0, 0.0962, 0.25], ["Ca", "8f", 0.1222, 0.3769, 0.0237], ["In", "8f", 0.1952, 0.1245, 0.5985], ["P", "8f", 0.1073, 0.3346, 0.4515], ["P", "8f", 0.1455, 0.0976, 0.9455]], "relaxed_in": "r²SCAN", "starting_structure": "a guess, made by putting other elements into another crystal's structure, and relaxing or resizing it with learned potentials"}, "values": {"filled_shells": {"In 5s": {"electrons_per_atom": 1.0, "centre_eV": -6.71, "lower_mark_eV": -10.9, "upper_mark_eV": -4.1}, "In 5p": {"electrons_per_atom": 1.9, "centre_eV": null, "lower_mark_eV": null, "upper_mark_eV": -1.8}, "P 3p": {"electrons_per_atom": 4.4, "centre_eV": -2.11, "lower_mark_eV": -4.5, "upper_mark_eV": -0.9}}, "shares_within_0.3_eV_of_the_valence_band_top_percent": {"P 3p": 90, "Ca 3d": 5, "In 5p": 1, "the rest": 3}, "shares_within_0.3_eV_of_the_conduction_band_bottom_percent": {"Ca 3d": 38, "In 5s": 21, "P 3p": 16, "In 5p": 9, "the rest": 16}, "shares_of_the_highest_filled_state_percent": {"P 3p": 96, "Ca 3d": 1, "the rest": 2}, "shares_of_the_lowest_empty_state_percent": {"Ca 3d": 42, "In 5s": 23, "P 3p": 12, "In 5p": 9, "the rest": 14}}, "ground_state": {"method": "r²SCAN", "program": "our DFT code", "energy_above_hull_meV_per_atom": 44, "magnetic_order": "none"}, "notes_on_the_results": {"notes": ["Part of In 5p lies far down, among the s bands, which pull its lower mark down to −10.0 eV, and can pull its centre too, which comes out at −4.92 eV, so neither is given as a value.", "The remaining notes are on the crystal's structure and ground state.", "The crystal lies 44 meV per atom above another structure of this formula, one built by analogy with a form of Ca₃In₂As₄, in space group Pnnm."]}, "run_times": {"this_property": ["Our DFT code, r²SCAN single point with density of states, 2 runs (18 atoms, 4×4×4 k-mesh, 392-point k-mesh for the density of states): 43 to 46 s each on 16 vCPUs (AMD EPYC).", "Of these, the runs added for the analysis of the shells (methods run: r²SCAN) used 12 vCPU-minutes.", "Of these, the runs added for the analysis of the band edges (methods run: r²SCAN) used 11 vCPU-minutes.", "A calculation may also rest on runs that weren't added for it."]}}